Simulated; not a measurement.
{"formula": "Ni6Ge2As", "space_group": "P-62m", "property": "plasma frequency and Fermi velocity", "method": {"name": "r²SCAN", "program": "The DFT code and BoltzTraP2 26.3.1", "known_error": "In our tests on 28 metals, its plasma frequencies missed the measured ones by 13% in the median and were mostly too high, most of all in the magnets Fe and FeSn, at 1.7 and 2.6 times the measured."}, "notes": ["BoltzTraP2 interpolated the bands from 1008 irreducible k-points. The sums over the Fermi surface are at 300 K, without spin–orbit coupling. The plasma frequency is Drude's, unscreened. All electrons are taken to have one mean free path λ, which isn't calculated. Correlations that make electrons heavier are left out."], "values": {"plasma_frequency_eV": 3.92, "rms_fermi_velocity_1e5_m_per_s": 5.7, "resistivity_times_mean_free_path_1e-16_ohm_m2": 19.1, "lowest_plasma_frequency_eV": 3.72, "highest_plasma_frequency_eV": 4.01, "resistivity_times_mean_free_path_along_best_axis_1e-16_ohm_m2": 17.5, "resistivity_times_mean_free_path_along_worst_axis_1e-16_ohm_m2": 23.6}, "structure": {"cell": {"a": 6.182, "c": 3.253}, "sites": [["Ni", "3f", 0.2644, 0, 0], ["Ni", "3g", 0.607, 0, 0.5], ["Ge", "2c", "1/3", "2/3", 0], ["As", "1b", 0, 0, 0.5]], "relaxed_in": "r²SCAN", "starting_structure": "a guess, made by putting other elements into another crystal's structure, and relaxing or resizing it with learned potentials"}, "ground_state": {"method": "r²SCAN", "program": "dft", "energy_above_hull_meV_per_atom": 20, "magnetic_order": "none"}, "notes_on_the_results": {"notes": ["The plasma frequency is 4.01 eV in the ab plane and 3.72 along c, with a root mean square of 3.92. On their own k-mesh, these sums have 0.22 states per eV and atom at the Fermi level.", "The resistivity times λ is 17.5 × 10⁻¹⁶ Ω m² in the ab plane and 23.6 along c, with a harmonic mean of 19.1."]}, "run_times": {"this_property": ["r²SCAN single point with band energies, 2 runs (9 atoms, 588 k-points): 21 s (bands at 80 k-points) and 41 s (bands at 176 k-points) on 4 vCPUs (AMD EPYC).", "r²SCAN single point with band energies, 5 runs (9 atoms, 588 k-points): from 15 s (bands at 320 k-points) to 39 s (bands at 1,008 k-points) on 16 vCPUs (AMD EPYC), summing to 1.8 min.", "BoltzTraP2, band interpolation and Boltzmann transport, 4 runs (9 atoms, 5 bands): from 5 s (80 irreducible k-points) to 15 s (1,008 irreducible k-points) on 4 vCPUs (AMD EPYC), summing to 33 s.", "Together these used 36 vCPU-minutes."]}}